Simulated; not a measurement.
{"reaction": "Ni(tmeda)Cl2 + O → Ni(CH3N(CH3)CH2CHN(CH3)CH3)Cl2 + OH", "what": "Abstraction in the gas: O takes H from C.", "abbreviations": {"tmeda": "tetramethylethylenediamine, C6H16N2"}, "about": "One reaction of two uncharged molecules in the gas. The first is a precursor for atomic layer or chemical vapour deposition, a fragment of one or the product of its earlier exchanges, and the other a co-reactant, etchant, by-product or radical that it may meet. Such reactions run where doses overlap, and are only analogues of those on a surface. The reaction was listed by rule, so the same pair may react faster in another way, and its molecules may never have been made. Each is taken as a monomer, though some, such as BH3 and many of Al's, dimerise. Formulas show which atoms are joined, and no multiple bonds.", "method": {"program": "PySCF 2.15.1, in Gaussian basis sets with density fitting. Elements beyond Kr have scalar-relativistic core potentials, and lighter ones no relativity.", "search": "The learned potential OrbMol-v2 searched each molecule's shapes, conformers and spins. It sought the path from random guesses with the bonds half made, and by drawing the free molecules together, and followed each saddle down on both sides. Isomers of one complex are taken to interconvert freely.", "structures": "The lowest few forms of each molecule and the lowest path's saddles were relaxed in ωB97X-D3(BJ), in def2-TZVP with def2-SVP on C and H. So were that path's intermediates, and the reactants' complex and the deepest one where the potential binds them by over 34 kJ/mol, in one whole spin. That functional also gave the harmonic vibrations (by finite differences), the dipoles, the Mayer bond orders and the Hirshfeld charges, whose free atoms are spherical, spin-restricted Hartree–Fock ones.", "energies": "Single points on those structures in def2-TZVPD, with no counterpoise correction. ωB97M-V is the main method, and each molecule has the spin that is lowest in it. Open shells are unrestricted, and so is a singlet saddle, pair's complex or molecule with a partly filled d shell, where ωB97X-D3(BJ) finds that lower. Those states were tested for stability only in that functional, from which the others start. The d⁰ molecules of Cr, Ru and Os were tested too, unless a doubt says otherwise, but are taken as open shells only where all four functionals prefer that by 8 kJ/mol or more, since exact exchange favours it. Other singlet molecules are restricted and untested. r²SCAN has no exact exchange, and usually puts barriers too low. Spin–orbit coupling is left out, but for the levels of free O, OH and halogen atoms, which are from separate first-order PBE0 runs in our DFT code.", "thermal_terms": "Ideal gases at 1 bar, of rigid rotors with unscaled harmonic vibrations, each in one conformer. The entropy of modes under about 100 cm⁻¹ is damped by Grimme's formula. All the methods share these terms."}, "known_errors": ["Against measurements on small molecules, ωB97M-V missed three of our five marks. Its reaction enthalpies are off by 7 kJ/mol on average (8%) in 27 cases with no transition metal, which passed, and by 20 (24%) in 14 with one, which missed. Its 16 rates of abstraction are off threefold on average, which passed. Its 12 other rates are off twentyfold, and their changes between like cases by 106%, which missed. The worst are its only two of transition metals: Ti(NMe2)4 with NH3 is ten million times too slow, for no known reason, and Fe(CO)4 with H2, which changes spin, 20,000 times too fast. Its 20 activation energies are off by 7 kJ/mol (42%), which missed. In that order CCSD(T), which lacks that Ti case, is off by 6%, 16%, elevenfold, eightfold and 21%. Four more cases have no calculated rate. Nearly all the rates are of silanes and germanes, and none is of Mo, W, Ru, Rh or Ir, nor of an exchange between centres, a silylation, an addition to an oxo or a transfer of O.", "In 47 random cases with a rate, most of them small, a separate search from other random starts gave one over ten times higher in 1 (2%), by 300,000 times, and over ten times lower in 2.", "DFT refines only the potential's lowest saddle for a stage, unless that fails. "], "molecules": {"Ni(tmeda)Cl2": {"spin": "triplet", "reacting_bonds": ["C–H 1.11 Å, order 0.93"], "charges_e": ["Ni +0.28", "C -0.02"], "dipole_D": 8.09, "symmetry_number": 2}, "O": {"spin": "triplet", "dipole_D": 0.0, "symmetry_number": 1}, "Ni(CH3N(CH3)CH2CHN(CH3)CH3)Cl2": {"spin": "doublet", "charges_e": ["Ni +0.19"], "dipole_D": 7.64, "symmetry_number": 1}, "OH": {"spin": "doublet", "reacting_bonds": ["O–H 0.98 Å, order 0.99"], "charges_e": ["O -0.17"], "dipole_D": 1.75, "symmetry_number": 1}}, "reaction_enthalpy_at_298_K_kJ_mol": {"ωB97M-V": -54.6, "PW6B95-D3(BJ)": -76.8, "PBE0-D3(BJ)": -74.1, "r²SCAN-D4": -107.2, "range": "52.6 kJ/mol, 67% of their mean size", "signs": "agree"}, "of_which_zero_point_kJ_mol": -14.4, "reaction_entropy_at_298_K_J_mol_K": 40.8, "ωB97M-V_reaction_free_energy_at_1_bar_kJ_mol": {"100 °C": -69.5, "200 °C": -73.3, "300 °C": -77.1, "400 °C": -80.8}, "paths": [{"whole_spin": "singlet", "tries": 240, "path": "None was found, which doesn't show that the reaction is slow."}, {"whole_spin": "triplet", "tries": 240, "path": "None was found, which doesn't show that the reaction is slow.", "lowest_complexes_found": [{"what": "the products' complex", "enthalpy_over_the_free_reactants_at_298_K_kJ_mol": {"ωB97M-V": -289.8, "PW6B95-D3(BJ)": -293.5, "PBE0-D3(BJ)": -282.2, "r²SCAN-D4": -301.3, "range": "19.1 kJ/mol, 7% of their mean size", "signs": "agree"}, "entropy_at_298_K_J_mol_K": -108.2, "parting": ["C–H 4.18 Å, order 0.00"], "forming": ["O–H 0.96 Å, order 0.98"], "other_bonds_between_the_two": ["Ni–O 1.92 Å, order 0.64"], "charge_on_the_first_reactants_atoms_e": 0.44, "spin_on_them": 1.94}, {"what": "the reactants' complex", "enthalpy_over_the_free_reactants_at_298_K_kJ_mol": {"ωB97M-V": -62.2, "PW6B95-D3(BJ)": -80.7, "PBE0-D3(BJ)": -75.6, "r²SCAN-D4": -161.7, "range": "99.5 kJ/mol, 105% of their mean size", "signs": "agree"}, "entropy_at_298_K_J_mol_K": -149.9, "parting": ["C–H 1.10 Å, order 0.92"], "forming": ["O–H 3.40 Å, order 0.00"], "other_bonds_between_the_two": ["Ni–O 1.75 Å, order 0.98"], "charge_on_the_first_reactants_atoms_e": 0.23, "spin_on_them": 1.08}]}], "doubts": ["Some of these results are doubtful; see the notes after them."], "notes_on_the_results": {"doubts": ["Ni(CH3N(CH3)CH2CHN(CH3)CH3)Cl2 mixes spins (⟨S²⟩ is 1.17 in ωB97M-V, for 0.75), so one determinant describes it poorly, and nothing was projected out.", "At 100 °C and 1 bar a complex's free energy in ωB97M-V is 179 kJ/mol under both the free reactants' and the products'. So once collisions have cooled it the pair can be held there."]}, "run_times": ["search over shapes, conformers and spins, with the learned potential OrbMol-v2, 2 runs (26 to 27 atoms): 125 to 150 s each on 16 vCPUs (AMD EPYC, Intel Xeon).", "ωB97X-D3(BJ) relaxations and vibrations, and single points in four functionals, in PySCF, 2 runs (26 to 27 atoms): 5,583 to 8,752 s each on 16 vCPUs (Intel Xeon).", "ωB97X-D3(BJ) relaxations and vibrations, and single points in four functionals, in PySCF, 2 runs (1 to 2 atoms): 5 to 7 s each on 4 vCPUs (AMD EPYC).", "search over shapes, conformers and spins, with the learned potential OrbMol-v2 (2 atoms): 9 s on 4 vCPUs (Intel Xeon).", "search for a reaction's path, with the learned potential OrbMol-v2, 4 runs (28 atoms): 1,327 to 1,835 s each on 16 vCPUs (AMD EPYC, Intel Xeon).", "ωB97X-D3(BJ) relaxation of a complex, its vibrations, and single points in four functionals, in PySCF, 2 runs (28 atoms): 5,475 to 8,318 s each on 16 vCPUs (AMD EPYC, Intel Xeon)."]}